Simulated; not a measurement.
{"series": "Single impacts of Ne at 25 eV on Si(100)-(2×1), with one Cl on each dimer atom, along the normal", "what_changes": "the aim", "about": "These values are gathered from the members' own records, and the series may have further members that aren't given here. A pair of members is compared in the methods that have both. The methods disagree on it if two put it in opposite orders, each by more than any stated margin, and it's otherwise too close to tell if one is within that margin. Signs are counted likewise. A percentage is null where the mean size is within the margin. Agreement between methods doesn't show that they're right.", "quantities": [{"quantity": "the share of its energy that the projectile takes away, in %", "methods_and_checks": ["Each value is from one trajectory of a neutral atom into a slab at rest, by Born–Oppenheimer dynamics in VASP in the functional that is named. It hasn't been checked against measurements. The periodic cells are small, which can change what leaves and the damage. Such cells were tested against much larger ones with Ar, on a learned potential. Where either cell lost an atom off its top, both lost as many in about 70%. The counts of broken bonds differed by 28% of their mean. Bonds are judged by distance."], "members": [{"member": "a point 0.1 Å from the highest Si atom", "note": "In r²SCAN: The Ne is reflected, and keeps 1.05 eV (4.2% of its energy). Nothing else leaves within 527 fs. Once relaxed, atoms of the slab that have moved by over 1 Å: 2 Si and 4 Cl (the deepest began level with the host's top). The furthest move is 4.74 Å. Bonds between its remaining atoms that are broken: 3 Si–Si and 2 Si–Cl. New ones: 4 Si–Cl (2.14 to 2.39 Å). Its own record lists a doubt.", "r²SCAN": 4.2}, {"member": "point 1 of an evenly scattered sequence", "note": "In r²SCAN: The Ne is reflected, and keeps 0.19 eV (0.8% of its energy). Nothing else leaves within 414 fs. The impact reaches the slab's back, so the slab wasn't relaxed. Its own record lists a doubt.", "r²SCAN": 0.8}]}, {"quantity": "the projectile's greatest depth beneath the host's highest atom, in Å", "methods_and_checks": ["Each value is from one trajectory of a neutral atom into a slab at rest, by Born–Oppenheimer dynamics in VASP in the functional that is named. It hasn't been checked against measurements."], "members": [{"member": "a point 0.1 Å from the highest Si atom", "note": "Its own record lists a doubt.", "r²SCAN": -2.14}, {"member": "point 1 of an evenly scattered sequence", "note": "Its own record lists a doubt.", "r²SCAN": 1.5}]}, {"quantity": "the greatest kinetic energy of any of the slab's atoms, in eV", "methods_and_checks": ["Each value is from one trajectory of a neutral atom into a slab at rest, by Born–Oppenheimer dynamics in VASP in the functional that is named. It hasn't been checked against measurements."], "members": [{"member": "a point 0.1 Å from the highest Si atom", "note": "Its own record lists a doubt.", "r²SCAN": 11.98}, {"member": "point 1 of an evenly scattered sequence", "note": "Its own record lists a doubt.", "r²SCAN": 14.38}]}, {"quantity": "the potential energy at the step with the greatest force on the projectile, in eV", "methods_and_checks": ["Single points in VASP on structures from one r²SCAN trajectory for each member, counted from the slab at rest and the projectile far away. All the methods share those structures, and what an impact leaves is partly chance, so their agreement doesn't make a jump between members a trend. No such energy has been checked against a measurement."], "members": [{"member": "a point 0.1 Å from the highest Si atom", "note": "Its own record lists a doubt.", "r²SCAN": 12.24, "r²SCAN+rVV10": 12.16, "PBEsol": 11.61, "RPBE": 12.36, "HSE06": 12.16}, {"member": "point 1 of an evenly scattered sequence", "note": "Its own record lists a doubt.", "r²SCAN": 16.19, "r²SCAN+rVV10": 16.09, "PBEsol": 15.81, "RPBE": 16.88}], "agreement": {"margin": 0.2, "all methods": {"on_each_member's_sign": {"agree": 2, "disagree": 0}, "on_each_pair's_order": {"agree": 1, "disagree": 0}}, "r²SCAN+rVV10 against r²SCAN": {"on_each_member's_sign": {"agree": 2, "disagree": 0}, "on_each_pair's_order": {"agree": 1, "disagree": 0}, "mean_difference": -0.09, "mean_absolute_difference_as_percent_of_the_mean_size": 0.6, "mean_absolute_difference_in_changes_between_members_as_percent_of_their_mean_size": 0.5}, "PBEsol against r²SCAN": {"on_each_member's_sign": {"agree": 2, "disagree": 0}, "on_each_pair's_order": {"agree": 1, "disagree": 0}, "mean_difference": -0.505, "mean_absolute_difference_as_percent_of_the_mean_size": 3.6, "mean_absolute_difference_in_changes_between_members_as_percent_of_their_mean_size": 6.3}, "RPBE against r²SCAN": {"on_each_member's_sign": {"agree": 2, "disagree": 0}, "on_each_pair's_order": {"agree": 1, "disagree": 0}, "mean_difference": 0.405, "mean_absolute_difference_as_percent_of_the_mean_size": 2.8, "mean_absolute_difference_in_changes_between_members_as_percent_of_their_mean_size": 14.4}}}]}